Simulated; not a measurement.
{"formula": "Cu5GaSe6", "space_group": "Fmm2", "property": "Bader charges", "method": {"name": "r²SCAN, with Bader's analysis of the density", "program": "our DFT code", "known_error": "In our tests on over 100 crystals, our DFT code's and VASP's mean charges of an element differed by 0.01 e in the median, and by about 0.3 e at most, in perchlorates, where our DFT code's match a calculation with all the electrons."}, "notes": ["Sites are numbered by element in the order of the structure's list, and are given only where an element's atoms differ by 0.05 e or more.", "A Bader charge is not an oxidation state: in a salt it's usually smaller, and in an alloy it also counts how the atoms share the space.", "Our own script averages the atoms' charges, and gives any maximum of the density on a bond between two like atoms of a non-metal or metalloid to those atoms.", "Electrons between the atoms, as in an electride, count as an atom's unless the density has a maximum there."], "values": {"mean_charges_e": {"Cu": 0.49, "Ga": 1.04, "Se": -0.58}, "charges_of_unlike_sites_e": {"Se1": -0.62, "Se2": -0.51, "Se3": -0.62, "Se4": -0.51, "Se5": -0.62}, "mean_basin_volumes_Å3": {"Cu": 14.4, "Ga": 14.6, "Se": 27.0}}, "structure": {"cell": {"a": 7.746, "b": 23.212, "c": 11.042}, "sites": [["Cu", "4a", 0, 0, 0], ["Cu", "4a", 0, 0, 0.4997], ["Cu", "8b", 0.25, 0.25, 0.2416], ["Cu", "8c", 0, 0.1652, 0.4907], ["Cu", "16e", 0.2442, 0.0826, 0.2454], ["Ga", "8c", 0, 0.1663, 0.9924], ["Se", "8c", 0, 0.0811, 0.8667], ["Se", "8c", 0, 0.0812, 0.371], ["Se", "8c", 0, 0.2482, 0.3661], ["Se", "8d", 0.2509, 0, 0.6205], ["Se", "16e", 0.2459, 0.1657, 0.6201]], "relaxed_in": "r²SCAN", "starting_structure": "a guess, made by putting other elements into another crystal's structure, and relaxing or resizing it with learned potentials"}, "ground_state": {"method": "r²SCAN", "program": "our DFT code", "energy_above_hull_meV_per_atom": 3, "magnetic_order": "none"}, "run_times": {"this_property": ["Our DFT code, r²SCAN single point with Bader charges (24 atoms, 189 k-points): 96 s on 16 vCPUs (Intel Xeon)."]}}